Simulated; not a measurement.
{"formula": "Sr6AlRu2O12", "space_group": "C2/m", "property": "orbital make-up of the electronic states", "method": {"name": "r²SCAN, with Löwdin's projections of the states", "program": "our DFT code", "known_error": "In our tests on 61 crystals, our DFT code and VASP agreed within 0.05 eV on a centre and 1 point on a share nine times in ten, but another choice of orbitals often changes a share by 10 to 60% of itself, and typically moves a centre by 0.1 eV, or by 0.3 for an early metal's d and 0.7 for a metal's p."}, "notes": ["Our DFT code projects the states on free atoms' orbitals, made orthogonal by Löwdin's method, and our own script averages over energy, so counts and shares are approximate.", "A shell's centre is the mean energy of the middle 80% of its filled states, over all its element's atoms, and its marks are the means around their 10% and 90% points. Its count includes its share of the bonds, so a formally empty shell has one too.", "What a shell has below the lowest energy that is counted, as in the 2s bands of N, O and F, is left out, so its count can be short.", "Energies are from the Fermi level, and states are counted down to −12 eV. A shell may have gaps between its marks, so its centre is a mean and needn't be a level. Weight in a distant band can pull a mark far out, and the centre too.", "Densities of states are of both spins, and are converged to about 5%, except beside narrow peaks and in dips. Those at the Fermi level are averaged over about 0.1 eV, so beside a steep edge they take in its tail.", "The rest of the states lies in shells that aren't named, such as most elements' outer s, or in no orbital, as between the atoms. Most metals' empty p shells aren't projected on, so their neighbours' counts and shares take in part of that weight.", "The empty d shell of Sr is projected on for the shares, and not for the counts.", "The d shell of Sr is wide enough to take in part of the neighbours' states, so its weight at the Fermi level can be too high.", "The remaining notes are on the crystal's structure and ground state.", "Without a U, r²SCAN can turn an insulating oxide or halide with moments into a metal.", "r²SCAN can give a metal moments that are too large, or that the real one lacks, and can choose the wrong order."], "caution": "The crystal's structure or ground state is in some doubt; see the notes after the results.", "values": {"filled_shells": {"Al 3p": {"electrons_per_atom": 0.6, "centre_eV": -5.34, "lower_mark_eV": -7.4, "upper_mark_eV": -3.0}, "Ru 4d": {"electrons_per_atom": 5.8, "centre_eV": -4.81, "lower_mark_eV": -7.4, "upper_mark_eV": -1.0}, "O 2p": {"electrons_per_atom": 5.2, "centre_eV": -3.76, "lower_mark_eV": -6.5, "upper_mark_eV": -2.0}}, "states_at_the_fermi_level_per_eV_per_atom": 0.28, "mean_states_per_eV_per_atom_in_ranges_from_the_fermi_level": {"−1.5 to 0 eV": 0.17, "−0.3 to 0 eV": 0.09, "0 to 0.3 eV": 0.3, "0 to 1.5 eV": 0.16}, "shares_at_the_fermi_level_percent": {"Ru 4d": 62, "O 2p": 32, "Sr 4d": 5, "the rest": 2}, "states_at_the_fermi_level_per_eV_per_atom_of_its_element": {"Sr 4d": 0.047, "Al 3p": 0.006, "Ru 4d": 1.84, "O 2p": 0.16}}, "structure": {"cell": {"a": 16.469, "b": 5.469, "c": 6.824, "beta": 113.68}, "sites": [["Sr", "4i", 0.1144, 0, 0.7065], ["Sr", "4i", 0.2106, 0, 0.2863], ["Sr", "4i", 0.4521, 0, 0.7139], ["Al", "2a", 0, 0, 0], ["Ru", "4i", 0.3353, 0, 0.0003], ["O", "4e", 0.25, 0.25, 0], ["O", "4i", 0.0519, 0, 0.3106], ["O", "4i", 0.2807, 0, 0.681], ["O", "4i", 0.3868, 0, 0.3183], ["O", "8j", 0.0816, 0.2475, -0.0004]], "relaxed_in": "r²SCAN", "starting_structure": "a guess, made by putting other elements into another crystal's structure, and relaxing or resizing it with learned potentials"}, "ground_state": {"method": "r²SCAN", "program": "our DFT code", "energy_above_hull_meV_per_atom": 1, "magnetic_order": "antiferromagnetic", "kind_of_order_is_decided_in_this_method": false}, "notes_on_the_results": {"notes": ["Within 1.5 eV of the Fermi level the density of states, per eV and atom and averaged over about 0.1 eV, is highest (0.57) at +0.60 eV. It stays above half of that from +0.53 to +0.72 eV. Unaveraged, it is under 0.002, as in a gap or a very light band, from about +0.81 to +1.46 eV.", "The remaining notes are on the crystal's structure and ground state.", "The magnetic order is undecided, since the lowest states are too close to rank with confidence.", "The ground state leaves out spin–orbit coupling, which is strong on Ru, and can change or remove the moments, and with them the order and any gap."]}, "run_times": {"this_property": ["Our DFT code, r²SCAN single point with density of states, 2 runs (42 atoms, 105 k-points, 600-point k-mesh for the density of states, spin-polarised): 3.6 to 4.0 min each on 16 vCPUs (AMD EPYC).", "Of these, the runs added for the analysis of the shells (methods run: r²SCAN) used 64 vCPU-minutes.", "Of these, the runs added for the analysis of the Fermi level (methods run: r²SCAN) used 57 vCPU-minutes.", "A calculation may also rest on runs that weren't added for it."]}}